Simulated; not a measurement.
{"material": "I4/mmm Ba₄Sb₂O(101) on Fm-3m BaTe(100)", "family": "junctions of semiconductors and insulators", "design": {"substrate": "BaTe", "film": "Ba4Sb2O", "fit": 1}, "method": "One abrupt interface between two stoichiometric slabs in vacuum, at 0 K, with the film strained to the substrate. Indices are on the axes of each space group's standard setting. Each crystal was relaxed beforehand in r²SCAN+rVV10 in VASP. The learned potential PET-MAD ranked its faces and endings, and with D3 chose the arrangement, and but for magnetic metals and some other magnets set the film's thinning and inner displacements and each slab's far face, which DFT holds as they are. r²SCAN+rVV10 in our DFT code (PAW, 480 eV, dipole correction) relaxed up to 6 Å on each side of the interface, and the same atoms of each slab alone, for up to three pairs of endings. The values are those of the pair with the highest work of separation less the cost of its two cuts, which is the potential's less what the bare slabs gain in DFT. Band edges are those of the unstrained bulk crystals in HSE06, plus any spin–orbit shift from r²SCAN in VASP, lined up by the atoms' potentials in each slab's middle, and followed to the interface along any field there.", "check_against_measurements": {"summary": "The valence offsets were compared with published measurements on 103 pairs, whatever face was measured, and the conduction offsets on 40, many of them derived from measured gaps. They were 0.91 and 0.93 eV off (root mean square). Half of the valence offsets were within 0.38 eV, but 19 missed by over 1 eV, and the worst by 3.9 eV. Sorted afterwards, those with a face that is said to be made neutral by a partly filled plane, or with a warning of a field, did no better than predicting no change, and those with a gap of over 6 eV were about 1.2 eV off. The work and the dipole are unchecked. About a fifth of the library was added after this comparison: most of its magnets, ordered alloys and semimetals, every crystal of over 24 atoms, and those with Pr, Nd or a noble gas.", "properties": {"valence offset": {"bar": "missed, with a mean error in a change of 0.92 eV, against a bar of 0.35 and 1.76 for predicting no change", "least_change_taken_as_resolved": "0.95 eV"}, "conduction offset": {"bar": "missed, with a mean error in a change of 0.70 eV, against a bar of 0.35 and 1.42 for predicting no change", "least_change_taken_as_resolved": "0.95 eV"}}}, "known_limit": "Our DFT code often warns that a k-mesh, which is shifted off Γ, lacks the crystal's symmetry. For 107 bulk crystals with that warning, the HSE06 gaps were within 0.1 eV of VASP's. Its effect on the slabs is untested.", "warnings": ["Nothing tests how far the two crystals would react in time, or whether this interface could be grown. Other faces, endings or oxygen contents can give very different values."], "caution": "Some of these results are doubtful; see the notes after them.", "substrate": {"formula": "BaTe", "space_group": "Fm-3m", "lattice_lengths_A": [7.02, 7.02, 7.02], "face": "(100)", "cells_in_the_ending": 1, "outer_planes_before_relaxing": "BaTe, BaTe at 3.5 Å", "on_the_relaxed_bare_face": "each element's outermost atom lies at a depth of 0.0 Å for Te and 0.1 Å for Ba", "hse06_gap_eV": 2.04, "r2scan_rvv10_gap_without_spin_orbit_coupling_eV": 1.92, "spin_orbit_coupling_included": true, "bare_ionisation_energy_eV": 4.57, "bare_electron_affinity_eV": 2.53}, "film": {"formula": "Ba4Sb2O", "space_group": "I4/mmm", "lattice_lengths_A": [5.251, 5.251, 18.231], "face": "(101)", "cells_in_the_ending": 1, "outer_planes_before_relaxing": "Ba, Sb at 1.0 Å, Ba at 1.7 Å, Sb at 2.4 Å", "on_the_relaxed_bare_face": "each element's outermost atom lies at a depth of 0.0 Å for Ba, 0.9 Å for Sb and 3.7 Å for O", "note": "The lattice lengths are the unstrained crystal's, and the bare levels the strained film's.", "hse06_gap_eV": 0.96, "r2scan_rvv10_gap_without_spin_orbit_coupling_eV": 0.91, "spin_orbit_coupling_included": true, "bare_ionisation_energy_eV": 2.64, "bare_electron_affinity_eV": 1.69}, "fit": "3 cells of Ba₄Sb₂O(101) on 6 of BaTe(100), with [1-1-1] along [011], in 147.9 Å² and 177 atoms; the film is strained by +2.3% and −3.3% in the plane and +0.4% along its normal", "values": {"valence_offset_eV": 1.19, "conduction_offset_eV": 0.1, "work_of_separation_J_per_m2": 0.54, "shortest_distance_across_A": 3.38, "interface_dipole_eV": -0.74, "alignment": "between types I and II, as the two conduction edges are nearly level"}, "standard_errors": {}, "definitions": {"valence_offset_eV": "The film's valence edge less the substrate's.", "conduction_offset_eV": "The film's conduction edge less the substrate's.", "work_of_separation_J_per_m2": "The energy to part the interface into two relaxed slabs, with the film still strained.", "shortest_distance_across_A": "The shortest distance between an atom of the substrate and one of the film.", "interface_dipole_eV": "How far joining raises the film's levels against the substrate's, from where a common vacuum level puts them."}, "search": ["the learned potential PET-MAD, with D3's dispersion, relaxed 32 placings of 2 pairs of endings, and has a work of separation of 0.53 J/m² for this one", "BaTe ends, before relaxing and in one cell of its face, in BaTe, BaTe at 3.5 Å", "Ba₄Sb₂O ends, before relaxing and in one cell of its face, in Ba, Sb at 1.0 Å, Ba at 1.7 Å, Sb at 2.4 Å"], "other_endings": ["in the same DFT with Ba₄Sb₂O ending in BaO, Ba at 0.9 Å, Sb at 1.8 Å, Ba at 2.5 Å, which ranks 0.03 J/m² behind: valence offset +1.26 eV, conduction offset +0.18 eV, dipole −1.28 eV and work of separation 0.50 J/m², with a bare ionisation energy of 2.03 eV for Ba₄Sb₂O and O–Ba nearest across (its joined cell's furthest atom, of O, moved 1.15 Å)"], "bonding": "shortest distance across 3.38 Å (Ba–Te, the film's atom first); contacts within 1.17 times their covalent radii and 0.7 Å of both atoms' shortest: Ba–Te 4.1 per nm² at 3.38–3.79 Å, Sb–Ba 2.0 per nm² at 3.48–3.68 Å, Ba–Ba 1.4 per nm² at 3.80–4.66 Å", "structure": {"cell_A": [[-9.928, 0.0, 0.0], [-4.964, -14.893, 0.0], [0.0, 0.0, 57.6]], "symbols": "Ba Te Ba Te Ba Te Ba Te Ba Te Ba Te Ba Te Ba Te Ba Te Ba Te Ba Te Ba Te Ba Te Ba Te Ba Te Ba Te Ba Te Ba Te Ba Te Ba Te Ba Te Ba Te Ba Te Ba Te Ba Te Ba Te Ba Te Ba Te Ba Te Ba Te Ba Te Ba Te Ba Te Ba Te Ba Te Ba Te Ba O Ba Sb Ba Sb Ba Ba O Ba Sb Ba Sb Ba Ba O Ba Sb Ba Sb Ba Ba O Ba Sb Ba Sb Ba Ba O Ba Sb Ba Sb Ba Ba O Ba Sb Ba Sb Ba Ba O Ba Sb Ba Sb Ba Ba O Ba Sb Ba Sb Ba Ba O Ba Sb Ba Sb Ba Ba O Ba Sb Ba Sb Ba Ba O Ba Sb Ba Sb Ba Ba O Ba Sb Ba Sb Ba Ba O Ba Sb Ba Sb Ba Ba O Ba Sb Ba Sb Ba Ba O Ba Sb Ba Sb Ba", "substrate_atoms": 72, "positions_from_the_learned_potential_A": [[-7.44, -7.44, 6.69], [-9.92, -9.92, 6.61], [-9.92, -9.92, 10.09], [-7.44, -7.44, 10.11], [-7.45, -7.45, 13.61], [-9.93, -9.93, 13.61], [-9.93, -9.93, 17.12], [-7.45, -7.45, 17.12], [-7.41, -7.45, 20.6], [-9.92, -9.91, 20.72], [-9.71, -9.98, 24.31], [-7.31, -7.43, 24.05], [-7.44, -2.48, 6.69], [-9.92, -4.96, 6.61], [-9.92, -4.96, 10.09], [-7.44, -2.48, 10.11], [-7.45, -2.48, 13.61], [-9.93, -4.96, 13.61], [-9.93, -4.96, 17.12], [-7.45, -2.48, 17.12], [-7.44, -2.47, 20.59], [-9.95, -4.97, 20.58], [-9.88, -5.17, 23.88], [-7.7, -2.42, 24.04], [-12.4, -7.44, 6.69], [-4.96, -9.92, 6.61], [-4.96, -9.92, 10.09], [-12.41, -7.44, 10.11], [-12.41, -7.45, 13.61], [-4.96, -9.93, 13.61], [-4.96, -9.93, 17.12], [-2.48, -7.45, 17.12], [-2.51, -7.46, 20.62], [-4.96, -9.96, 20.61], [-4.99, -9.93, 24.01], [-2.55, -7.46, 24.18], [-2.48, -2.48, 6.69], [-4.96, -4.96, 6.61], [-4.96, -4.96, 10.09], [-2.48, -2.48, 10.11], [-2.48, -2.48, 13.61], [-4.96, -4.96, 13.61], [-4.96, -4.96, 17.12], [-2.48, -2.48, 17.12], [-2.52, -2.5, 20.65], [-4.96, -4.94, 20.73], [-5.14, -4.8, 24.36], [-2.4, -2.56, 24.44], [-7.44, -12.41, 6.69], [-9.92, -14.89, 6.61], [-9.92, -14.89, 10.09], [-7.44, -12.4, 10.11], [-7.45, -12.41, 13.61], [-9.93, -14.89, 13.61], [-4.96, -0.0, 17.12], [-7.45, -12.41, 17.12], [-7.48, -12.4, 20.62], [-4.95, -0.01, 20.72], [-9.99, -14.89, 24.34], [-7.35, -12.46, 24.2], [-12.4, -12.41, 6.69], [-14.89, -14.89, 6.61], [-14.89, -14.89, 10.09], [-12.41, -12.4, 10.11], [-12.41, -12.41, 13.61], [-4.96, -14.89, 13.61], [0.0, 0.0, 17.12], [-12.41, -12.41, 17.12], [-12.37, -12.41, 20.58], [-5.0, -14.89, 20.54], [-0.09, -0.01, 23.84], [-12.47, -12.38, 24.03], [-13.78, -13.02, 50.99], [-3.77, -10.52, 50.73], [-7.57, -14.68, 49.79], [-10.97, -13.94, 49.06], [-12.26, -10.77, 48.53], [-5.62, -12.55, 47.79], [-8.91, -11.76, 46.76], [-12.58, -13.42, 45.93], [-11.75, -10.93, 45.93], [-4.7, -10.13, 45.07], [-9.59, -14.3, 44.09], [-11.06, -11.13, 43.4], [-14.17, -12.91, 42.71], [-7.49, -12.11, 41.72], [-11.19, -13.8, 40.86], [-10.36, -11.31, 40.87], [-13.23, -10.51, 40.0], [-8.2, -14.68, 39.02], [-9.66, -11.51, 38.33], [-12.78, -13.29, 37.64], [-6.09, -12.49, 36.66], [-9.79, -14.18, 35.8], [-8.96, -11.69, 35.8], [-11.84, -10.89, 34.94], [-5.15, -10.1, 33.96], [-8.27, -11.89, 33.26], [-11.38, -13.67, 32.57], [-4.68, -12.88, 31.6], [-8.34, -14.6, 30.71], [-7.78, -12.06, 30.62], [-10.36, -11.3, 30.03], [-3.87, -10.36, 28.96], [-7.17, -12.28, 27.86], [-10.05, -14.1, 27.75], [-13.11, -13.16, 27.26], [-10.47, -3.09, 50.99], [-0.46, -0.59, 50.73], [-4.26, -4.76, 49.79], [-7.66, -4.01, 49.06], [-8.95, -0.84, 48.53], [-2.31, -2.63, 47.79], [-5.6, -1.83, 46.76], [-9.27, -3.49, 45.93], [-8.44, -1.0, 45.93], [-1.39, -0.2, 45.07], [-6.28, -4.37, 44.09], [-7.75, -1.2, 43.4], [-10.86, -2.98, 42.71], [-4.18, -2.19, 41.72], [-7.88, -3.87, 40.86], [-7.05, -1.38, 40.87], [-9.92, -0.58, 40.0], [-4.89, -4.75, 39.02], [-6.35, -1.58, 38.33], [-9.47, -3.36, 37.64], [-2.78, -2.57, 36.66], [-6.48, -4.25, 35.8], [-5.65, -1.76, 35.8], [-8.53, -0.96, 34.94], [-1.84, -0.17, 33.96], [-4.96, -1.96, 33.26], [-8.07, -3.74, 32.57], [-1.36, -2.95, 31.61], [-5.02, -4.7, 30.66], [-4.39, -2.13, 30.63], [-6.96, -1.37, 29.99], [-0.41, -0.39, 28.94], [-3.66, -2.34, 27.96], [-6.62, -4.14, 27.67], [-9.73, -3.1, 27.09], [-12.12, -8.06, 50.99], [-2.11, -5.56, 50.73], [-5.91, -9.72, 49.79], [-9.32, -8.97, 49.06], [-10.61, -5.81, 48.53], [-3.97, -7.59, 47.79], [-7.26, -6.79, 46.76], [-10.93, -8.45, 45.93], [-10.1, -5.97, 45.93], [-3.04, -5.17, 45.07], [-7.94, -9.34, 44.09], [-9.4, -6.16, 43.4], [-12.52, -7.95, 42.71], [-5.83, -7.15, 41.72], [-9.53, -8.83, 40.86], [-8.7, -6.35, 40.87], [-11.58, -5.55, 40.0], [-6.54, -9.72, 39.02], [-8.01, -6.54, 38.33], [-11.12, -8.33, 37.64], [-4.44, -7.53, 36.66], [-8.14, -9.21, 35.8], [-7.31, -6.73, 35.8], [-10.18, -5.93, 34.94], [-3.49, -5.13, 33.96], [-6.61, -6.92, 33.26], [-9.73, -8.71, 32.57], [-3.01, -7.92, 31.62], [-6.79, -9.63, 30.68], [-6.15, -7.09, 30.53], [-8.69, -6.24, 29.99], [-2.02, -5.28, 28.97], [-5.69, -7.38, 27.86], [-8.61, -9.18, 27.72], [-11.69, -8.15, 27.38]], "relaxed_positions_A": [[-7.44, -7.44, 6.69], [-9.92, -9.92, 6.61], [-9.92, -9.92, 10.09], [-7.44, -7.44, 10.11], [-7.45, -7.45, 13.61], [-9.93, -9.93, 13.61], [-9.93, -9.93, 17.12], [-7.45, -7.45, 17.12], [-7.41, -7.46, 20.61], [-9.92, -9.91, 20.7], [-9.72, -9.97, 24.35], [-7.3, -7.44, 24.02], [-7.44, -2.48, 6.69], [-9.92, -4.96, 6.61], [-9.92, -4.96, 10.09], [-7.44, -2.48, 10.11], [-7.45, -2.48, 13.61], [-9.93, -4.96, 13.61], [-9.93, -4.96, 17.12], [-7.45, -2.48, 17.12], [-7.43, -2.48, 20.61], [-9.95, -4.98, 20.58], [-9.85, -5.16, 23.93], [-7.68, -2.4, 24.04], [-12.4, -7.44, 6.69], [-4.96, -9.92, 6.61], [-4.96, -9.92, 10.09], [-12.41, -7.44, 10.11], [-12.41, -7.45, 13.61], [-4.96, -9.93, 13.61], [-4.96, -9.93, 17.12], [-2.48, -7.45, 17.12], [-2.51, -7.46, 20.64], [-4.96, -9.96, 20.61], [-4.97, -9.93, 24.04], [-2.55, -7.44, 24.16], [-2.48, -2.48, 6.69], [-4.96, -4.96, 6.61], [-4.96, -4.96, 10.09], [-2.48, -2.48, 10.11], [-2.48, -2.48, 13.61], [-4.96, -4.96, 13.61], [-4.96, -4.96, 17.12], [-2.48, -2.48, 17.12], [-2.51, -2.5, 20.69], [-4.96, -4.94, 20.69], [-5.15, -4.81, 24.34], [-2.4, -2.56, 24.42], [-7.44, -12.41, 6.69], [-9.92, -14.89, 6.61], [-9.92, -14.89, 10.09], [-7.44, -12.4, 10.11], [-7.45, -12.41, 13.61], [-9.93, -14.89, 13.61], [-4.96, 0.0, 17.12], [-7.45, -12.41, 17.12], [-7.48, -12.4, 20.64], [-4.95, -0.01, 20.7], [-9.97, -14.87, 24.34], [-7.35, -12.45, 24.19], [-12.4, -12.41, 6.69], [-14.89, -14.89, 6.61], [-14.89, -14.89, 10.09], [-12.41, -12.4, 10.11], [-12.41, -12.41, 13.61], [-4.96, -14.89, 13.61], [0.0, 0.0, 17.12], [-12.41, -12.41, 17.12], [-12.37, -12.41, 20.6], [-5.0, -14.89, 20.55], [-0.08, -0.01, 23.89], [-12.45, -12.38, 24.02], [-13.77, -13.02, 51.01], [-3.76, -10.52, 50.75], [-7.56, -14.68, 49.81], [-10.96, -13.94, 49.08], [-12.25, -10.77, 48.55], [-5.61, -12.55, 47.81], [-8.9, -11.75, 46.77], [-12.57, -13.42, 45.95], [-11.74, -10.93, 45.95], [-4.69, -10.13, 45.09], [-9.58, -14.3, 44.11], [-11.05, -11.12, 43.42], [-14.16, -12.91, 42.72], [-7.48, -12.11, 41.74], [-11.18, -13.8, 40.88], [-10.35, -11.31, 40.88], [-13.22, -10.51, 40.02], [-8.19, -14.68, 39.04], [-9.65, -11.5, 38.35], [-12.77, -13.29, 37.66], [-6.08, -12.49, 36.68], [-9.78, -14.18, 35.82], [-8.95, -11.69, 35.82], [-11.83, -10.89, 34.96], [-5.14, -10.1, 33.98], [-8.26, -11.89, 33.28], [-11.37, -13.67, 32.59], [-4.68, -12.88, 31.62], [-8.34, -14.59, 30.71], [-7.81, -12.04, 30.6], [-10.35, -11.3, 30.03], [-3.87, -10.35, 28.96], [-7.17, -12.29, 27.88], [-10.06, -14.11, 27.74], [-13.11, -13.15, 27.25], [-10.46, -3.09, 51.01], [-0.45, -0.59, 50.75], [-4.25, -4.75, 49.81], [-7.65, -4.01, 49.08], [-8.94, -0.84, 48.55], [-2.3, -2.62, 47.81], [-5.59, -1.83, 46.77], [-9.26, -3.49, 45.95], [-8.43, -1.0, 45.95], [-1.38, -0.2, 45.09], [-6.27, -4.37, 44.11], [-7.74, -1.2, 43.42], [-10.85, -2.98, 42.72], [-4.17, -2.18, 41.74], [-7.87, -3.87, 40.88], [-7.04, -1.38, 40.88], [-9.91, -0.58, 40.02], [-4.88, -4.75, 39.04], [-6.34, -1.58, 38.35], [-9.46, -3.36, 37.66], [-2.77, -2.56, 36.68], [-6.47, -4.25, 35.82], [-5.64, -1.76, 35.82], [-8.52, -0.96, 34.96], [-1.83, -0.17, 33.98], [-4.95, -1.96, 33.28], [-8.06, -3.74, 32.59], [-1.37, -2.93, 31.64], [-5.01, -4.71, 30.65], [-4.4, -2.13, 30.62], [-6.95, -1.38, 30.01], [-0.4, -0.39, 28.96], [-3.66, -2.35, 27.99], [-6.64, -4.16, 27.64], [-9.73, -3.08, 27.11], [-12.11, -8.06, 51.01], [-2.1, -5.56, 50.75], [-5.9, -9.72, 49.81], [-9.31, -8.97, 49.08], [-10.6, -5.81, 48.55], [-3.96, -7.59, 47.81], [-7.25, -6.79, 46.77], [-10.92, -8.45, 45.95], [-10.09, -5.97, 45.95], [-3.03, -5.17, 45.09], [-7.93, -9.34, 44.11], [-9.39, -6.16, 43.42], [-12.51, -7.95, 42.72], [-5.82, -7.15, 41.74], [-9.52, -8.83, 40.88], [-8.69, -6.35, 40.88], [-11.57, -5.55, 40.02], [-6.53, -9.72, 39.04], [-8.0, -6.54, 38.35], [-11.11, -8.33, 37.66], [-4.43, -7.53, 36.68], [-8.13, -9.21, 35.82], [-7.3, -6.73, 35.82], [-10.17, -5.93, 34.96], [-3.48, -5.13, 33.98], [-6.6, -6.92, 33.28], [-9.72, -8.71, 32.59], [-3.02, -7.92, 31.65], [-6.79, -9.64, 30.69], [-6.16, -7.09, 30.52], [-8.67, -6.26, 30.03], [-1.97, -5.26, 29.05], [-5.71, -7.4, 27.88], [-8.63, -9.16, 27.7], [-11.72, -8.11, 27.4]], "largest_force_eV_per_A": 0.023}, "notes_on_the_results": {"warnings": ["The slab of Ba₄Sb₂O carries a field, by which its levels are put 0.12 eV lower at the interface than in its middle. The values are less sure for that."]}, "run_times": ["structure search with the learned potential PET-MAD and D3 (177 atoms): 207 s on 16 vCPUs (AMD EPYC).", "r²SCAN+rVV10 potentials and edges of a bulk crystal in our DFT code, 2 runs (2 to 7 atoms): 7 to 9 s each on 16 vCPUs (AMD EPYC).", "HSE06 band edges of a bulk crystal in our DFT code, 2 runs (2 to 7 atoms): 7 to 9 s each on 16 vCPUs (AMD EPYC).", "r²SCAN+rVV10 relaxation of a slab in our DFT code, 5 runs (72 to 177 atoms): 35 to 1,268 s each on 16 vCPUs (AMD EPYC, Intel Xeon).", "r²SCAN+rVV10 single point of a slab in our DFT code, 5 runs (72 to 177 atoms): 29 to 448 s each on 16 vCPUs (AMD EPYC, Intel Xeon)."]}